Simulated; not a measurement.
{"formula": "BaSi2S5", "space_group": "Fd-3m", "property": "orbital make-up of the electronic states", "method": {"name": "r²SCAN+rVV10, with Löwdin's projections of the states", "program": "our DFT code", "known_error": "In our tests on 61 crystals, our DFT code and VASP agreed within 0.05 eV on a centre and 1 point on a share nine times in ten, but another choice of orbitals often changes a share by 10 to 60% of itself, and typically moves a centre by 0.1 eV, or by 0.3 for an early metal's d and 0.7 for a metal's p."}, "notes": ["Our DFT code projects the states on free atoms' orbitals, made orthogonal by Löwdin's method, and our own script averages over energy, so counts and shares are approximate.", "A shell's centre is the mean energy of the middle 80% of its filled states, over all its element's atoms, and its marks are the means around their 10% and 90% points. Its count includes its share of the bonds, so a formally empty shell has one too.", "Energies are from the valence-band top, and states are counted down to −17 eV. A shell may have gaps between its marks, so its centre is a mean and needn't be a level. Weight in a distant band can pull a mark far out, and the centre too.", "The shares of the highest filled and the lowest empty state are means over any states that are degenerate with them. Those within 0.3 eV can differ, since a flatter band nearby can outweigh that state.", "The rest of the states lies in shells that aren't named, such as most elements' outer s, or in no orbital, as between the atoms. Most metals' empty p shells aren't projected on, so their neighbours' counts and shares take in part of that weight.", "The empty d shell of Ba is projected on for the shares, and not for the counts.", "The d shell of Ba is wide enough to take in part of the neighbours' states, so its weight in the filled states can be too high.", "These states are calculated without spin–orbit coupling, which would split Ba 5p.", "The remaining notes are on the crystal's structure and ground state.", "The gap in r²SCAN+rVV10 is typically 20 to 30% too narrow, by our tests."], "structure": {"origin_choice": 2, "cell": {"a": 14.706}, "sites": [["Ba", "16c", 0, 0, 0], ["Si", "32e", 0.2928, 0.2928, 0.2928], ["S", "32e", 0.2117, 0.2117, 0.2117], ["S", "48f", 0.4548, 0.125, 0.125]], "relaxed_in": "r²SCAN+rVV10", "starting_structure": "a guess, made by putting other elements into another crystal's structure, and relaxing or resizing it with learned potentials"}, "values": {"filled_shells": {"Ba 5p": {"electrons_per_atom": 6.0, "centre_eV": -11.94, "lower_mark_eV": -12.6, "upper_mark_eV": -11.3}, "Si 3p": {"electrons_per_atom": 2.2, "centre_eV": null, "lower_mark_eV": null, "upper_mark_eV": -2.3}, "S 3p": {"electrons_per_atom": 4.8, "centre_eV": -2.03, "lower_mark_eV": -5.4, "upper_mark_eV": -0.5}}, "shares_within_0.3_eV_of_the_valence_band_top_percent": {"S 3p": 97, "Si 3p": 1, "Ba 5d": 1, "the rest": 2}, "shares_within_0.3_eV_of_the_conduction_band_bottom_percent": {"Si 3p": 27, "Ba 5d": 22, "S 3p": 14, "the rest": 37}, "shares_of_the_highest_filled_state_percent": {"S 3p": 98, "Si 3p": 1, "the rest": 2}, "shares_of_the_lowest_empty_state_percent": {"Si 3p": 30, "Ba 5d": 21, "S 3p": 11, "the rest": 38}}, "ground_state": {"method": "r²SCAN+rVV10", "program": "our DFT code", "energy_above_hull_meV_per_atom": 0, "magnetic_order": "none"}, "notes_on_the_results": {"notes": ["Part of Si 3p lies far down, among the s bands, which pull its lower mark down to −12.9 eV, and can pull its centre too, which comes out at −6.53 eV, so neither is given as a value.", "The highest energy at which Ba 5p holds most of the states is −10.86 eV, and the next band begins 3.70 eV above that."]}, "run_times": {"this_property": ["Our DFT code, r²SCAN+rVV10 single point with density of states, 2 runs (32 atoms, 3×3×3 k-mesh, 7×7×7 k-mesh for the density of states): 41 to 58 s each on 16 vCPUs.", "Of these, the runs added for the analysis of the shells (methods run: r²SCAN+rVV10) used 15 vCPU-minutes.", "Of these, the runs added for the analysis of the band edges (methods run: r²SCAN+rVV10) used 11 vCPU-minutes.", "A calculation may also rest on runs that weren't added for it."]}}